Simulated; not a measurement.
{"formula": "Ba4Cr2TaS9", "space_group": "P321", "property": "magnetic ground state among collinear orders", "method": {"name": "r²SCAN", "program": "dft", "known_error": "On insulators without a U in our tests, it told rightly whether a magnet has a net moment or is an antiferromagnet in 124 of 135, missed measured ordered moments by 0.4 μB on average, and gave an order to 9 of 22 that really have none. Its competing phases and elements may have used any of our builds. Put on one zero, their energies agreed within 0.13 meV per atom in nine of ten, but about one magnetic run in fifty ended in another state."}, "notes": ["The moments are spins alone, and a site's is that within a sphere whose radius is about 0.4 of its atom's shortest bond.", "A label such as Cr1 counts that element's sites, in the structure's order.", "The values with spin–orbit coupling rest on a further run, with no atom moved and the spins started along c. All the others leave it out."], "caution": "Some of these results are doubtful; see the notes after them.", "values": {"magnetic_order": "ferrimagnetic", "kind_of_order_is_decided_in_this_method": false, "net_moment_μB_per_formula_unit": 5.0, "magnetisation_T": 0.15, "site_moments_μB": {"Cr1": 2.6, "Cr2": 2.68, "Cr3": 2.46, "Ta1": -0.35, "Ta2": -0.3, "S1": -0.03, "S3": -0.03}, "with_spin_orbit": {"sizes_of_spin_moments_μB": {"Cr": {"from": 2.46, "to": 2.68}, "Ta": 0.31}, "net_spin_moment_μB_per_formula_unit": 5.01}, "without_it_on_the_same_k_points": {"sizes_of_spin_moments_μB": {"Cr": {"from": 2.46, "to": 2.68}, "Ta": 0.32}, "net_spin_moment_μB_per_formula_unit": 5.0}, "list_of_orders": [{"order": "parallel spins on Cr1, Cr2 and Cr3 with Ta1 and Ta2 opposed", "energy_meV_per_magnetic_atom": 0}, {"order": "spins opposed in none of the Cr1–Cr1 pairs at 3.12 Å and 1/3 of the Cr1–Cr3 pairs at 6.98 Å", "energy_meV_per_magnetic_atom": 0.1}, {"order": "spins opposed in none of the Cr1–Cr1 pairs at 3.12 Å and half of the Cr1–Cr3 pairs at 6.98 Å", "energy_meV_per_magnetic_atom": 0.2}, {"order": "spins opposed in all of the Cr1–Cr1 pairs at 3.12 Å and all of the Cr1–Cr3 pairs at 6.98 Å", "energy_meV_per_magnetic_atom": 10.9}]}, "structure": {"cell": {"a": 11.974, "c": 9.35}, "sites": [["Ba", "3e", 0.3789, 0, 0], ["Ba", "3f", 0.3156, 0, 0.5], ["Ba", "6g", 0.0452, 0.7077, 0.2426], ["Cr", "2c", 0, 0, 0.3329], ["Cr", "2d", "1/3", "2/3", 0.1027], ["Cr", "2d", "1/3", "2/3", 0.4379], ["Ta", "1a", 0, 0, 0], ["Ta", "2d", "1/3", "2/3", 0.7525], ["S", "3f", 0.8442, 0, 0.5], ["S", "6g", 0.0148, 0.1646, 0.8248], ["S", "6g", 0.164, 0.5196, 0.2681], ["S", "6g", 0.1883, 0.6877, 0.9405], ["S", "6g", 0.1884, 0.6897, 0.5892]], "relaxed_in": "r²SCAN", "starting_structure": "a guess, made by putting other elements into another crystal's structure, and relaxing or resizing it with learned potentials"}, "ground_state": {"method": "r²SCAN", "program": "dft", "energy_above_hull_meV_per_atom": 0}, "notes_on_the_results": {"notes": ["By their coarse meshes of k-points, the list's energies can be several meV off.", "The magnetic order is undecided, since the lowest states are too close to rank with confidence. One of them has a net moment of 1.7 μB per formula unit, and the values are for another.", "This is the lowest state found from 78 collinear starts. The list's distances and energies, per Cr, are from rougher runs with fewer k-points, on the structure relaxed from parallel spins. The list leaves out further states, from +0.3 up.", "Without a U, the gap in r²SCAN of a compound with moments on an open d shell can be several times too narrow."]}}